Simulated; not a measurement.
{"series": "Reactions of Al(CH3)2Cl in the gas: exchange at Al–Cl", "what_changes": "the other molecule", "about": "These values are gathered from the members' own records, and the series may have further members that aren't given here. A pair of members is compared in the methods that have both. The methods disagree on it if two put it in opposite orders, each by more than any stated margin, and it's otherwise too close to tell if one is within that margin. Signs are counted likewise. A percentage is null where the mean size is within the margin. Agreement between methods doesn't show that they're right.", "quantities": [{"quantity": "the reaction's enthalpy at 298 K, in kJ/mol", "methods_and_checks": ["Single points in def2-TZVPD in PySCF, on ωB97X-D3(BJ) structures (or in a few cases ωB97X-V's) that the learned potential OrbMol-v2 proposed, with harmonic thermal terms. Each is one reaction of free molecules in the gas, which was listed by rule, and the pair may react faster in another way. Against measurements on small molecules, ωB97M-V missed three of our five marks. Its reaction enthalpies are off by 7 kJ/mol on average (8%) in 27 cases with no transition metal, which passed, and by 20 (24%) in 14 with one, which missed. Its 16 rates of abstraction are off threefold on average, which passed. Its 12 other rates are off twentyfold, and their changes between like cases by 106%, which missed. The worst are its only two of transition metals: Ti(NMe2)4 with NH3 is ten million times too slow, for no known reason, and Fe(CO)4 with H2, which changes spin, 20,000 times too fast. Its 20 activation energies are off by 7 kJ/mol (42%), which missed. In that order CCSD(T), which lacks that Ti case, is off by 6%, 16%, elevenfold, eightfold and 21%. Four more cases have no calculated rate. Nearly all the rates are of silanes and germanes, and none is of Mo, W, Ru, Rh or Ir, nor of an exchange between centres, a silylation, an addition to an oxo or a transfer of O."], "members": [{"member": "Al(CH3)2Cl + (CH3)2NNH2 → Al(CH3N(CH3)NH)(CH3)2 + HCl", "note": "Its own record has doubts.", "ωB97M-V": 65.4, "PW6B95-D3(BJ)": 66.1, "PBE0-D3(BJ)": 69.7, "r²SCAN-D4": 65.3}, {"member": "Al(CH3)2Cl + (CH3)3CNH2 → Al((CH3)3CNH)(CH3)2 + HCl", "ωB97M-V": 75.4, "PW6B95-D3(BJ)": 76.6, "PBE0-D3(BJ)": 78.6, "r²SCAN-D4": 77.5}, {"member": "Al(CH3)2Cl + Al(C2H5)3 → Al(C2H5)(CH3)2 + Al(C2H5)2Cl", "ωB97M-V": -1.3, "PW6B95-D3(BJ)": -1.8, "PBE0-D3(BJ)": -1.3, "r²SCAN-D4": -1.1}, {"member": "Al(CH3)2Cl + Al(N(CH3)2)3 → Al(N(CH3)2)(CH3)2 + Al(N(CH3)2)2Cl", "note": "Its own record has doubts.", "ωB97M-V": -7.1, "PW6B95-D3(BJ)": -6.6, "PBE0-D3(BJ)": -7.6, "r²SCAN-D4": -7.8}, {"member": "Al(CH3)2Cl + AlH3 → AlH(CH3)2 + AlH2Cl", "note": "Its own record has doubts.", "ωB97M-V": 9.4, "PW6B95-D3(BJ)": 9.0, "PBE0-D3(BJ)": 9.5, "r²SCAN-D4": 9.0}, {"member": "Al(CH3)2Cl + AlI3 → Al(CH3)2I + AlClI2", "ωB97M-V": 2.5, "PW6B95-D3(BJ)": 4.7, "PBE0-D3(BJ)": 3.7, "r²SCAN-D4": 2.6}, {"member": "Al(CH3)2Cl + BH3 → AlH(CH3)2 + BH2Cl", "ωB97M-V": 73.6, "PW6B95-D3(BJ)": 70.7, "PBE0-D3(BJ)": 69.8, "r²SCAN-D4": 73.1}, {"member": "Al(CH3)2Cl + CH3C(O)OH → Al(CH3C(O)O)(CH3)2 + HCl", "note": "Its own record has doubts.", "ωB97M-V": -48.1, "PW6B95-D3(BJ)": -47.8, "PBE0-D3(BJ)": -42.6, "r²SCAN-D4": -48.9}, {"member": "Al(CH3)2Cl + CH3CH2OH → Al(CH3CH2O)(CH3)2 + HCl", "ωB97M-V": 27.5, "PW6B95-D3(BJ)": 29.4, "PBE0-D3(BJ)": 32.7, "r²SCAN-D4": 28.1}, {"member": "Al(CH3)2Cl + CH3OH → Al(CH3O)(CH3)2 + HCl", "ωB97M-V": 28.1, "PW6B95-D3(BJ)": 29.8, "PBE0-D3(BJ)": 33.5, "r²SCAN-D4": 28.7}, {"member": "Al(CH3)2Cl + CH3SH → Al(CH3S)(CH3)2 + HCl", "ωB97M-V": 62.3, "PW6B95-D3(BJ)": 60.6, "PBE0-D3(BJ)": 57.8, "r²SCAN-D4": 60.6}, {"member": "Al(CH3)2Cl + H2O2 → Al(CH3)2(OOH) + HCl", "ωB97M-V": 16.8, "PW6B95-D3(BJ)": 16.9, "PBE0-D3(BJ)": 24.3, "r²SCAN-D4": 13.8}, {"member": "Al(CH3)2Cl + HBr → Al(CH3)2Br + HCl", "note": "Its own record has doubts.", "ωB97M-V": 1.4, "PW6B95-D3(BJ)": 1.0, "PBE0-D3(BJ)": -0.4, "r²SCAN-D4": 1.9}, {"member": "Al(CH3)2Cl + HCOOH → Al(HCOO)(CH3)2 + HCl", "note": "Its own record has doubts.", "ωB97M-V": -39.9, "PW6B95-D3(BJ)": -39.5, "PBE0-D3(BJ)": -34.3, "r²SCAN-D4": -40.6}, {"member": "Al(CH3)2Cl + HI → Al(CH3)2I + HCl", "ωB97M-V": 14.6, "PW6B95-D3(BJ)": 12.7, "PBE0-D3(BJ)": 9.3, "r²SCAN-D4": 14.4}, {"member": "Al(CH3)2Cl + HN(CH3)2 → Al(N(CH3)2)(CH3)2 + HCl", "note": "Its own record has doubts.", "ωB97M-V": 73.6, "PW6B95-D3(BJ)": 75.4, "PBE0-D3(BJ)": 76.1, "r²SCAN-D4": 74.8}, {"member": "Al(CH3)2Cl + N2H4 → Al(NH2NH)(CH3)2 + HCl", "note": "Its own record has doubts.", "ωB97M-V": 71.6, "PW6B95-D3(BJ)": 72.0, "PBE0-D3(BJ)": 75.0, "r²SCAN-D4": 69.4}, {"member": "Al(CH3)2Cl + PH3 → Al(CH3)2(PH2) + HCl", "ωB97M-V": 127.0, "PW6B95-D3(BJ)": 123.8, "PBE0-D3(BJ)": 116.6, "r²SCAN-D4": 123.7}, {"member": "Al(CH3)2Cl + Si(CH3)3(N(CH3)2) → Al(N(CH3)2)(CH3)2 + SiCl(CH3)3", "ωB97M-V": 18.5, "PW6B95-D3(BJ)": 16.5, "PBE0-D3(BJ)": 17.1, "r²SCAN-D4": 15.8}, {"member": "Al(CH3)2Cl + Si2Cl6 → Al(SiCl3)(CH3)2 + SiCl4", "ωB97M-V": 67.6, "PW6B95-D3(BJ)": 67.5, "PBE0-D3(BJ)": 67.6, "r²SCAN-D4": 70.8}, {"member": "Al(CH3)2Cl + Si2H6 → Al(SiH3)(CH3)2 + SiH3Cl", "ωB97M-V": 84.4, "PW6B95-D3(BJ)": 83.0, "PBE0-D3(BJ)": 82.4, "r²SCAN-D4": 86.6}, {"member": "Al(CH3)2Cl + Si2H6 → AlH(CH3)2 + SiH3SiH2Cl", "ωB97M-V": 86.7, "PW6B95-D3(BJ)": 87.1, "PBE0-D3(BJ)": 86.9, "r²SCAN-D4": 90.6}, {"member": "Al(CH3)2Cl + SiH(CH3)3 → AlH(CH3)2 + SiCl(CH3)3", "ωB97M-V": 56.5, "PW6B95-D3(BJ)": 58.9, "PBE0-D3(BJ)": 57.5, "r²SCAN-D4": 60.0}, {"member": "Al(CH3)2Cl + SiH2Cl2 → Al(SiHCl2)(CH3)2 + HCl", "ωB97M-V": 171.9, "PW6B95-D3(BJ)": 164.0, "PBE0-D3(BJ)": 155.5, "r²SCAN-D4": 168.8}, {"member": "Al(CH3)2Cl + SiH2I2 → Al(CH3)2I + SiH2ClI", "ωB97M-V": -1.0, "PW6B95-D3(BJ)": 0.7, "PBE0-D3(BJ)": 0.1, "r²SCAN-D4": 0.3}, {"member": "Al(CH3)2Cl + SiH3N(CH3)2 → Al(N(CH3)2)(CH3)2 + SiH3Cl", "ωB97M-V": 34.0, "PW6B95-D3(BJ)": 33.2, "PBE0-D3(BJ)": 34.1, "r²SCAN-D4": 32.4}, {"member": "Al(CH3)2Cl + SiH4 → Al(SiH3)(CH3)2 + HCl", "ωB97M-V": 177.3, "PW6B95-D3(BJ)": 169.9, "PBE0-D3(BJ)": 160.3, "r²SCAN-D4": 172.1}, {"member": "Al(CH3)2Cl + SiHCl3 → Al(SiCl3)(CH3)2 + HCl", "ωB97M-V": 162.6, "PW6B95-D3(BJ)": 154.5, "PBE0-D3(BJ)": 146.6, "r²SCAN-D4": 160.2}, {"member": "Al(CH3)2Cl + Zn(C2H5)2 → Al(C2H5)(CH3)2 + Zn(C2H5)Cl", "ωB97M-V": 11.2, "PW6B95-D3(BJ)": 10.4, "PBE0-D3(BJ)": 10.4, "r²SCAN-D4": 13.6}], "agreement": {"margin": 4.0, "all methods": {"on_each_member's_sign": {"agree": 25, "disagree": 0, "too_close_to_tell": 4}, "on_each_pair's_order": {"agree": 373, "disagree": 0, "too_close_to_tell": 33}}, "PW6B95-D3(BJ) against ωB97M-V": {"on_each_member's_sign": {"agree": 25, "disagree": 0, "too_close_to_tell": 4}, "on_each_pair's_order": {"agree": 379, "disagree": 0, "too_close_to_tell": 27}, "mean_difference": -0.821, "mean_absolute_difference_as_percent_of_the_mean_size": 3.4, "mean_absolute_difference_in_changes_between_members_as_percent_of_their_mean_size": 4.5}, "PBE0-D3(BJ) against ωB97M-V": {"on_each_member's_sign": {"agree": 25, "disagree": 0, "too_close_to_tell": 4}, "on_each_pair's_order": {"agree": 377, "disagree": 0, "too_close_to_tell": 29}, "mean_difference": -1.16, "mean_absolute_difference_as_percent_of_the_mean_size": 7.8, "mean_absolute_difference_in_changes_between_members_as_percent_of_their_mean_size": 10.6}, "r²SCAN-D4 against ωB97M-V": {"on_each_member's_sign": {"agree": 25, "disagree": 0, "too_close_to_tell": 4}, "on_each_pair's_order": {"agree": 377, "disagree": 0, "too_close_to_tell": 29}, "mean_difference": -0.234, "mean_absolute_difference_as_percent_of_the_mean_size": 3.1, "mean_absolute_difference_in_changes_between_members_as_percent_of_their_mean_size": 3.9}}}, {"quantity": "the enthalpy of the fastest path's highest saddle over the free reactants at 298 K, in kJ/mol", "methods_and_checks": ["Single points in def2-TZVPD in PySCF, on ωB97X-D3(BJ) structures (or in a few cases ωB97X-V's) that the learned potential OrbMol-v2 proposed, with harmonic thermal terms. Each is one reaction of free molecules in the gas, which was listed by rule, and the pair may react faster in another way. Against measurements on small molecules, ωB97M-V missed three of our five marks. Its reaction enthalpies are off by 7 kJ/mol on average (8%) in 27 cases with no transition metal, which passed, and by 20 (24%) in 14 with one, which missed. Its 16 rates of abstraction are off threefold on average, which passed. Its 12 other rates are off twentyfold, and their changes between like cases by 106%, which missed. The worst are its only two of transition metals: Ti(NMe2)4 with NH3 is ten million times too slow, for no known reason, and Fe(CO)4 with H2, which changes spin, 20,000 times too fast. Its 20 activation energies are off by 7 kJ/mol (42%), which missed. In that order CCSD(T), which lacks that Ti case, is off by 6%, 16%, elevenfold, eightfold and 21%. Four more cases have no calculated rate. Nearly all the rates are of silanes and germanes, and none is of Mo, W, Ru, Rh or Ir, nor of an exchange between centres, a silylation, an addition to an oxo or a transfer of O."], "members": [{"member": "Al(CH3)2Cl + CH3C(O)OH → Al(CH3C(O)O)(CH3)2 + HCl", "note": "Its own record has doubts.", "ωB97M-V": -24.3, "PW6B95-D3(BJ)": -21.6, "PBE0-D3(BJ)": -21.5, "r²SCAN-D4": -25.9}, {"member": "Al(CH3)2Cl + HBr → Al(CH3)2Br + HCl", "note": "Its own record has doubts.", "ωB97M-V": -10.6, "PW6B95-D3(BJ)": -17.6, "PBE0-D3(BJ)": -28.5, "r²SCAN-D4": -31.2}, {"member": "Al(CH3)2Cl + HCOOH → Al(HCOO)(CH3)2 + HCl", "note": "Its own record has doubts.", "ωB97M-V": -21.8, "PW6B95-D3(BJ)": -19.1, "PBE0-D3(BJ)": -18.6, "r²SCAN-D4": -22.8}, {"member": "Al(CH3)2Cl + HI → Al(CH3)2I + HCl", "ωB97M-V": 2.1, "PW6B95-D3(BJ)": -8.4, "PBE0-D3(BJ)": -20.0, "r²SCAN-D4": -20.7}, {"member": "Al(CH3)2Cl + PH3 → Al(CH3)2(PH2) + HCl", "ωB97M-V": 110.4, "PW6B95-D3(BJ)": 100.2, "PBE0-D3(BJ)": 83.5, "r²SCAN-D4": 87.3}, {"member": "Al(CH3)2Cl + Si(CH3)3(N(CH3)2) → Al(N(CH3)2)(CH3)2 + SiCl(CH3)3", "ωB97M-V": 27.0, "PW6B95-D3(BJ)": 22.7, "PBE0-D3(BJ)": 27.2, "r²SCAN-D4": 27.7}, {"member": "Al(CH3)2Cl + Si2Cl6 → Al(SiCl3)(CH3)2 + SiCl4", "ωB97M-V": 134.6, "PW6B95-D3(BJ)": 122.0, "PBE0-D3(BJ)": 127.4, "r²SCAN-D4": 139.3}, {"member": "Al(CH3)2Cl + Si2H6 → Al(SiH3)(CH3)2 + SiH3Cl", "ωB97M-V": 140.0, "PW6B95-D3(BJ)": 126.1, "PBE0-D3(BJ)": 123.6, "r²SCAN-D4": 128.8}, {"member": "Al(CH3)2Cl + Si2H6 → AlH(CH3)2 + SiH3SiH2Cl", "ωB97M-V": 77.9, "PW6B95-D3(BJ)": 68.1, "PBE0-D3(BJ)": 65.2, "r²SCAN-D4": 69.7}, {"member": "Al(CH3)2Cl + SiH(CH3)3 → AlH(CH3)2 + SiCl(CH3)3", "ωB97M-V": 64.8, "PW6B95-D3(BJ)": 58.6, "PBE0-D3(BJ)": 55.0, "r²SCAN-D4": 57.4}, {"member": "Al(CH3)2Cl + SiH2Cl2 → Al(SiHCl2)(CH3)2 + HCl", "ωB97M-V": 168.3, "PW6B95-D3(BJ)": 153.7, "PBE0-D3(BJ)": 138.1, "r²SCAN-D4": 143.3}, {"member": "Al(CH3)2Cl + SiH2I2 → Al(CH3)2I + SiH2ClI", "ωB97M-V": 42.6, "PW6B95-D3(BJ)": 31.9, "PBE0-D3(BJ)": 30.4, "r²SCAN-D4": 38.1}, {"member": "Al(CH3)2Cl + SiH4 → Al(SiH3)(CH3)2 + HCl", "ωB97M-V": 173.4, "PW6B95-D3(BJ)": 158.7, "PBE0-D3(BJ)": 141.1, "r²SCAN-D4": 145.0}, {"member": "Al(CH3)2Cl + SiHCl3 → Al(SiCl3)(CH3)2 + HCl", "ωB97M-V": 161.2, "PW6B95-D3(BJ)": 146.2, "PBE0-D3(BJ)": 130.1, "r²SCAN-D4": 135.3}], "agreement": {"margin": 4.0, "all methods": {"on_each_member's_sign": {"agree": 13, "disagree": 0, "too_close_to_tell": 1}, "on_each_pair's_order": {"agree": 81, "disagree": 3, "too_close_to_tell": 7}}, "PW6B95-D3(BJ) against ωB97M-V": {"on_each_member's_sign": {"agree": 13, "disagree": 0, "too_close_to_tell": 1}, "on_each_pair's_order": {"agree": 88, "disagree": 0, "too_close_to_tell": 3}, "mean_difference": -8.86, "mean_absolute_difference_as_percent_of_the_mean_size": 11.6, "mean_absolute_difference_in_changes_between_members_as_percent_of_their_mean_size": 7.6}, "PBE0-D3(BJ) against ωB97M-V": {"on_each_member's_sign": {"agree": 13, "disagree": 0, "too_close_to_tell": 1}, "on_each_pair's_order": {"agree": 82, "disagree": 2, "too_close_to_tell": 7}, "mean_difference": -15.2, "mean_absolute_difference_as_percent_of_the_mean_size": 19.4, "mean_absolute_difference_in_changes_between_members_as_percent_of_their_mean_size": 16.8}, "r²SCAN-D4 against ωB97M-V": {"on_each_member's_sign": {"agree": 13, "disagree": 0, "too_close_to_tell": 1}, "on_each_pair's_order": {"agree": 83, "disagree": 3, "too_close_to_tell": 5}, "mean_difference": -12.4, "mean_absolute_difference_as_percent_of_the_mean_size": 16.0, "mean_absolute_difference_in_changes_between_members_as_percent_of_their_mean_size": 15.4}}}]}